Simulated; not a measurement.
{"material": "Fm-3m HfO₂(110) on Pnna GeAsSe(001)", "family": "junctions of semiconductors and insulators", "design": {"substrate": "GeAsSe", "film": "HfO2 Fm-3m", "fit": 1}, "method": "One abrupt interface between two stoichiometric slabs in vacuum, at 0 K, with the film strained to the substrate. Indices are on the axes of each space group's standard setting. Each crystal was relaxed beforehand in r²SCAN+rVV10 in VASP. The learned potential PET-MAD ranked its faces and endings, and with D3 chose the arrangement, and but for magnetic metals and some other magnets set the film's thinning and inner displacements and each slab's far face, which DFT holds as they are. r²SCAN+rVV10 in our DFT code (PAW, 480 eV, dipole correction) relaxed up to 6 Å on each side of the interface, and the same atoms of each slab alone, for up to three pairs of endings. The values are those of the pair with the highest work of separation less the cost of its two cuts, which is the potential's less what the bare slabs gain in DFT. Band edges are those of the unstrained bulk crystals in HSE06, plus any spin–orbit shift from r²SCAN in VASP, lined up by the atoms' potentials in each slab's middle, and followed to the interface along any field there.", "check_against_measurements": {"summary": "The valence offsets were compared with published measurements on 103 pairs, whatever face was measured, and the conduction offsets on 40, many of them derived from measured gaps. They were 0.91 and 0.93 eV off (root mean square). Half of the valence offsets were within 0.38 eV, but 19 missed by over 1 eV, and the worst by 3.9 eV. Sorted afterwards, those with a face that is said to be made neutral by a partly filled plane, or with a warning of a field, did no better than predicting no change, and those with a gap of over 6 eV were about 1.2 eV off. The work and the dipole are unchecked. About a fifth of the library was added after this comparison: most of its magnets, ordered alloys and semimetals, every crystal of over 24 atoms, and those with Pr, Nd or a noble gas.", "properties": {"valence offset": {"bar": "missed, with a mean error in a change of 0.92 eV, against a bar of 0.35 and 1.76 for predicting no change", "least_change_taken_as_resolved": "0.95 eV"}, "conduction offset": {"bar": "missed, with a mean error in a change of 0.70 eV, against a bar of 0.35 and 1.42 for predicting no change", "least_change_taken_as_resolved": "0.95 eV"}}}, "known_limit": "Our DFT code often warns that a k-mesh, which is shifted off Γ, lacks the crystal's symmetry. For 107 bulk crystals with that warning, the HSE06 gaps were within 0.1 eV of VASP's. Its effect on the slabs is untested.", "warnings": ["Nothing tests how far the two crystals would react in time, or whether this interface could be grown. Other faces, endings or oxygen contents can give very different values."], "substrate": {"formula": "GeAsSe", "space_group": "Pnna", "lattice_lengths_A": [5.091, 10.189, 11.843], "face": "(001)", "cells_in_the_ending": 1, "outer_planes_before_relaxing": "As₂Se₂, Ge₃ at 1.6 Å, Ge at 1.8 Å", "on_the_relaxed_bare_face": "each element's outermost atom lies at a depth of 0.0 Å for Se, 0.3 Å for As and 1.5 Å for Ge", "hse06_gap_eV": 2.28, "r2scan_rvv10_gap_without_spin_orbit_coupling_eV": 1.83, "spin_orbit_coupling_included": true, "bare_ionisation_energy_eV": 6.04, "bare_electron_affinity_eV": 3.76}, "film": {"formula": "HfO2", "space_group": "Fm-3m", "lattice_lengths_A": [5.038, 5.038, 5.038], "face": "(110)", "cells_in_the_ending": 1, "outer_planes_before_relaxing": "HfO₂, HfO₂ at 1.8 Å", "on_the_relaxed_bare_face": "each element's outermost atom lies at a depth of 0.0 Å for O and 0.4 Å for Hf", "note": "The lattice lengths are the unstrained crystal's, and the bare levels the strained film's.", "hse06_gap_eV": 5.43, "r2scan_rvv10_gap_without_spin_orbit_coupling_eV": 4.29, "spin_orbit_coupling_included": true, "bare_ionisation_energy_eV": 7.14, "bare_electron_affinity_eV": 1.7}, "fit": "3 cells of HfO₂(110) on 1 of GeAsSe(001), with [001] along [100], in 51.9 Å² and 147 atoms; the film is strained by +1.1% and −4.7% in the plane and +2.9% along its normal", "values": {"valence_offset_eV": -0.91, "conduction_offset_eV": 2.25, "work_of_separation_J_per_m2": 0.43, "shortest_distance_across_A": 3.0, "interface_dipole_eV": 0.19, "alignment": "straddling (type I), with the lower conduction edge in GeAsSe and the higher valence edge in GeAsSe"}, "standard_errors": {}, "definitions": {"valence_offset_eV": "The film's valence edge less the substrate's.", "conduction_offset_eV": "The film's conduction edge less the substrate's.", "work_of_separation_J_per_m2": "The energy to part the interface into two relaxed slabs, with the film still strained.", "shortest_distance_across_A": "The shortest distance between an atom of the substrate and one of the film.", "interface_dipole_eV": "How far joining raises the film's levels against the substrate's, from where a common vacuum level puts them."}, "search": ["the learned potential PET-MAD, with D3's dispersion, relaxed 32 placings, and has a work of separation of 0.43 J/m² for this one", "GeAsSe ends, before relaxing and in one cell of its face, in As₂Se₂, Ge₃ at 1.6 Å, Ge at 1.8 Å", "HfO₂ ends, before relaxing and in one cell of its face, in HfO₂, HfO₂ at 1.8 Å"], "other_endings": [], "bonding": "shortest distance across 3.00 Å (O–As, the film's atom first); contacts within 1.17 times their covalent radii and 0.7 Å of both atoms' shortest: Hf–Se 1.9 per nm² at 3.09 Å, Hf–As 1.9 per nm² at 3.22 Å", "structure": {"cell_A": [[5.091, 0.0, 0.0], [0.0, 10.189, 0.0], [0.0, 0.0, 56.0]], "symbols": "Se Se As As Ge Ge Ge Ge As As Se Se Se Se As As Ge Ge Ge Ge As As Se Se Se Se As As Ge Ge Ge Ge As As Se Se Se Se As As Ge Ge Ge Ge As As Se Se Hf O O Hf O O Hf O O Hf O O Hf O O Hf O O Hf O O Hf O O Hf O O Hf O O Hf O O Hf O O Hf O O Hf O O Hf O O Hf O O Hf O O Hf O O Hf O O Hf O O Hf O O Hf O O Hf O O Hf O O Hf O O Hf O O Hf O O Hf O O Hf O O Hf O O Hf O O Hf O O Hf O O", "substrate_atoms": 48, "positions_from_the_learned_potential_A": [[4.74, 1.58, 6.69], [2.9, 8.61, 6.69], [0.4, 5.96, 6.96], [2.15, 4.23, 6.96], [3.82, 10.19, 8.17], [1.52, 7.64, 8.36], [1.03, 2.56, 8.36], [3.82, 5.1, 8.57], [0.41, 9.31, 9.77], [2.15, 0.88, 9.76], [4.72, 3.49, 10.04], [2.92, 6.7, 10.04], [0.36, 6.69, 12.66], [2.18, 3.5, 12.66], [4.69, 0.87, 12.9], [2.95, 9.32, 12.9], [1.27, 5.09, 14.15], [3.6, 2.55, 14.33], [4.04, 7.64, 14.33], [1.27, 0.0, 14.5], [4.69, 4.22, 15.75], [2.95, 5.97, 15.75], [0.36, 8.6, 15.99], [2.18, 1.59, 15.99], [4.73, 1.59, 18.59], [2.91, 8.6, 18.59], [0.4, 5.97, 18.82], [2.15, 4.22, 18.82], [3.82, 0.0, 20.07], [1.5, 7.64, 20.25], [1.05, 2.55, 20.25], [3.82, 5.09, 20.42], [0.4, 9.32, 21.67], [2.15, 0.87, 21.67], [4.73, 3.5, 21.91], [2.91, 6.69, 21.91], [0.29, 6.56, 24.42], [2.14, 3.35, 24.63], [4.71, 0.88, 24.92], [2.95, 9.33, 24.8], [1.22, 5.06, 25.97], [3.54, 2.5, 26.36], [4.0, 7.55, 26.1], [1.31, 10.12, 26.47], [4.64, 4.3, 27.6], [2.83, 5.99, 27.59], [0.45, 8.31, 27.75], [2.24, 1.42, 28.03], [4.91, 4.68, 48.92], [1.11, 2.98, 49.21], [3.74, 2.98, 49.31], [2.41, 2.98, 47.64], [3.57, 4.67, 47.4], [1.03, 1.28, 47.28], [0.56, 1.28, 45.23], [2.0, 2.98, 45.48], [4.53, 2.98, 45.31], [3.09, 2.98, 43.54], [4.39, 1.28, 43.54], [1.79, 4.68, 43.54], [0.54, 1.28, 41.7], [1.85, 2.98, 41.7], [4.33, 2.98, 41.7], [3.09, 2.98, 39.87], [4.39, 1.28, 39.87], [1.79, 1.28, 39.87], [0.54, 1.28, 38.04], [1.85, 2.98, 38.04], [4.33, 2.98, 38.04], [3.09, 2.98, 36.2], [4.39, 1.28, 36.2], [1.79, 1.28, 36.2], [0.56, 1.28, 34.5], [2.02, 2.98, 34.28], [4.54, 2.98, 34.43], [2.46, 2.98, 32.14], [3.61, 1.28, 32.38], [1.08, 1.28, 32.48], [4.95, 1.28, 30.85], [1.16, 2.98, 30.56], [3.77, 2.95, 30.44], [4.91, 8.07, 48.92], [1.11, 6.37, 49.21], [3.74, 6.37, 49.31], [2.41, 6.37, 47.64], [3.57, 8.07, 47.4], [1.03, 4.68, 47.28], [0.56, 4.68, 45.23], [2.0, 6.37, 45.48], [4.53, 6.37, 45.31], [3.09, 6.37, 43.54], [4.39, 4.68, 43.54], [1.79, 8.07, 43.54], [0.54, 4.68, 41.7], [1.85, 6.37, 41.7], [4.33, 6.37, 41.7], [3.09, 6.37, 39.87], [4.39, 4.68, 39.87], [1.79, 4.68, 39.87], [0.54, 4.68, 38.04], [1.85, 6.37, 38.04], [4.33, 6.37, 38.04], [3.09, 6.37, 36.2], [4.39, 4.68, 36.2], [1.79, 4.68, 36.2], [0.56, 4.68, 34.5], [2.01, 6.38, 34.27], [4.53, 6.37, 34.42], [2.46, 6.37, 32.11], [3.62, 4.68, 32.32], [1.07, 4.68, 32.46], [4.97, 4.67, 30.78], [1.17, 6.36, 30.52], [3.8, 6.38, 30.43], [4.91, 1.28, 48.92], [1.11, 9.77, 49.21], [3.74, 9.77, 49.31], [2.41, 9.77, 47.64], [3.57, 1.28, 47.4], [1.03, 8.07, 47.28], [0.56, 8.07, 45.23], [2.0, 9.77, 45.48], [4.53, 9.77, 45.31], [3.09, 9.77, 43.54], [4.39, 8.07, 43.54], [1.79, 1.28, 43.54], [0.54, 8.07, 41.7], [1.85, 9.77, 41.7], [4.33, 9.77, 41.7], [3.09, 9.77, 39.87], [4.39, 8.07, 39.87], [1.79, 8.07, 39.87], [0.54, 8.07, 38.04], [1.85, 9.77, 38.04], [4.33, 9.77, 38.04], [3.09, 9.77, 36.2], [4.39, 8.07, 36.2], [1.79, 8.07, 36.2], [0.56, 8.07, 34.49], [2.02, 9.77, 34.28], [4.54, 9.77, 34.42], [2.47, 9.76, 32.14], [3.62, 8.06, 32.34], [1.08, 8.07, 32.45], [4.97, 8.08, 30.79], [1.17, 9.79, 30.55], [3.79, 9.78, 30.47]], "relaxed_positions_A": [[4.74, 1.58, 6.69], [2.9, 8.61, 6.69], [0.4, 5.96, 6.96], [2.15, 4.23, 6.96], [3.82, 10.19, 8.17], [1.52, 7.64, 8.36], [1.03, 2.56, 8.36], [3.82, 5.1, 8.57], [0.41, 9.31, 9.77], [2.15, 0.88, 9.76], [4.72, 3.49, 10.04], [2.92, 6.7, 10.04], [0.36, 6.69, 12.66], [2.18, 3.5, 12.66], [4.69, 0.87, 12.9], [2.95, 9.32, 12.9], [1.27, 5.09, 14.15], [3.6, 2.55, 14.33], [4.04, 7.64, 14.33], [1.27, 0.0, 14.5], [4.69, 4.22, 15.75], [2.95, 5.97, 15.75], [0.36, 8.6, 15.99], [2.18, 1.59, 15.99], [4.73, 1.59, 18.59], [2.91, 8.6, 18.59], [0.4, 5.97, 18.82], [2.15, 4.22, 18.82], [3.82, 0.0, 20.07], [1.5, 7.64, 20.25], [1.05, 2.55, 20.25], [3.82, 5.09, 20.42], [0.4, 9.32, 21.67], [2.15, 0.87, 21.67], [4.73, 3.5, 21.91], [2.91, 6.69, 21.91], [0.29, 6.57, 24.43], [2.15, 3.35, 24.62], [4.72, 0.86, 24.92], [2.96, 9.33, 24.81], [1.23, 5.06, 25.97], [3.55, 2.49, 26.36], [4.0, 7.53, 26.11], [1.31, 10.12, 26.48], [4.64, 4.29, 27.61], [2.84, 5.97, 27.61], [0.45, 8.32, 27.76], [2.23, 1.44, 28.04], [4.89, 4.68, 48.91], [1.09, 2.98, 49.2], [3.73, 2.98, 49.3], [2.4, 2.98, 47.63], [3.55, 4.68, 47.39], [1.02, 1.28, 47.27], [0.54, 1.28, 45.22], [1.99, 2.98, 45.47], [4.51, 2.98, 45.3], [3.07, 2.98, 43.53], [4.38, 1.28, 43.53], [1.77, 4.68, 43.53], [0.53, 1.28, 41.69], [1.83, 2.98, 41.69], [4.32, 2.98, 41.69], [3.07, 2.98, 39.86], [4.38, 1.28, 39.86], [1.77, 1.28, 39.86], [0.53, 1.28, 38.03], [1.83, 2.98, 38.03], [4.32, 2.98, 38.03], [3.07, 2.98, 36.19], [4.38, 1.28, 36.19], [1.77, 1.28, 36.19], [0.55, 1.28, 34.49], [2.02, 2.98, 34.27], [4.53, 2.98, 34.41], [2.47, 2.98, 32.14], [3.63, 1.29, 32.38], [1.09, 1.28, 32.47], [4.95, 1.28, 30.85], [1.16, 2.98, 30.56], [3.77, 2.96, 30.44], [4.89, 8.07, 48.91], [1.09, 6.38, 49.2], [3.73, 6.38, 49.3], [2.4, 6.37, 47.63], [3.55, 8.07, 47.39], [1.02, 4.68, 47.27], [0.54, 4.68, 45.22], [1.99, 6.38, 45.47], [4.51, 6.38, 45.3], [3.07, 6.38, 43.53], [4.38, 4.68, 43.53], [1.77, 8.08, 43.53], [0.53, 4.68, 41.69], [1.83, 6.38, 41.69], [4.32, 6.38, 41.69], [3.07, 6.38, 39.86], [4.38, 4.68, 39.86], [1.77, 4.68, 39.86], [0.53, 4.68, 38.03], [1.83, 6.38, 38.03], [4.32, 6.38, 38.03], [3.07, 6.38, 36.19], [4.38, 4.68, 36.19], [1.77, 4.68, 36.19], [0.55, 4.68, 34.48], [2.02, 6.38, 34.26], [4.53, 6.38, 34.41], [2.47, 6.38, 32.11], [3.63, 4.68, 32.33], [1.09, 4.68, 32.45], [4.97, 4.67, 30.79], [1.17, 6.36, 30.52], [3.79, 6.38, 30.43], [4.89, 1.28, 48.91], [1.09, 9.77, 49.2], [3.73, 9.77, 49.3], [2.4, 9.77, 47.63], [3.55, 1.28, 47.39], [1.02, 8.07, 47.27], [0.54, 8.07, 45.22], [1.99, 9.77, 45.47], [4.51, 9.77, 45.3], [3.07, 9.77, 43.53], [4.38, 8.07, 43.53], [1.77, 1.28, 43.53], [0.53, 8.07, 41.69], [1.83, 9.77, 41.69], [4.32, 9.77, 41.69], [3.07, 9.77, 39.86], [4.38, 8.07, 39.86], [1.77, 8.08, 39.86], [0.53, 8.07, 38.03], [1.83, 9.77, 38.03], [4.32, 9.77, 38.03], [3.07, 9.77, 36.19], [4.38, 8.07, 36.19], [1.77, 8.08, 36.19], [0.55, 8.07, 34.48], [2.02, 9.77, 34.28], [4.53, 9.77, 34.41], [2.47, 9.77, 32.14], [3.63, 8.07, 32.35], [1.09, 8.07, 32.44], [4.96, 8.09, 30.79], [1.17, 9.8, 30.54], [3.79, 9.78, 30.47]], "largest_force_eV_per_A": 0.019}, "run_times": ["structure search with the learned potential PET-MAD and D3 (147 atoms): 363 s on 16 vCPUs (AMD EPYC).", "r²SCAN+rVV10 potentials and edges of a bulk crystal in our DFT code, 2 runs (3 to 24 atoms): 7 to 32 s each on 16 vCPUs (Intel Xeon).", "HSE06 band edges of a bulk crystal in our DFT code (24 atoms): 33 s on 60 vCPUs (Intel Xeon).", "HSE06 band edges of a bulk crystal in our DFT code (3 atoms): 8 s on 16 vCPUs (Intel Xeon).", "r²SCAN+rVV10 relaxation of a slab in our DFT code, 3 runs (48 to 147 atoms): 45 to 508 s each on 16 vCPUs (AMD EPYC, Intel Xeon).", "r²SCAN+rVV10 single point of a slab in our DFT code, 3 runs (48 to 147 atoms): 17 to 202 s each on 16 vCPUs (AMD EPYC, Intel Xeon)."]}